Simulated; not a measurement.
{"formula": "HfMn4Pt15", "space_group": "P4/mmm", "property": "Bader charges", "method": {"name": "r²SCAN, with Bader's analysis of the density", "program": "our DFT code", "known_error": "In our tests on over 100 crystals, our DFT code's and VASP's mean charges of an element differed by 0.01 e in the median, and by about 0.3 e at most, in perchlorates, where our DFT code's match a calculation with all the electrons."}, "notes": ["Sites are numbered by element in the order of the structure's list, and are given only where an element's atoms differ by 0.05 e or more.", "A Bader charge is not an oxidation state: in a salt it's usually smaller, and in an alloy it also counts how the atoms share the space.", "Our own script averages the atoms' charges, and gives any maximum of the density on a bond between two like atoms of a non-metal or metalloid to those atoms.", "Electrons between the atoms, as in an electride, count as an atom's unless the density has a maximum there.", "The values leave out spin–orbit coupling.", "The remaining notes are on the crystal's structure and ground state.", "r²SCAN can give a metal moments that are too large, or that the real one lacks, and can choose the wrong order."], "values": {"mean_charges_e": {"Hf": 2.0, "Mn": 1.12, "Pt": -0.43}, "charges_of_unlike_sites_e": {"Pt1": -0.65, "Pt2": -0.38, "Pt3": -0.39, "Pt4": -0.36, "Pt5": -0.51, "Pt6": -0.38}, "mean_basin_volumes_Å3": {"Hf": 11.1, "Mn": 9.6, "Pt": 16.9}}, "structure": {"cell": {"a": 3.932, "c": 19.638}, "sites": [["Hf", "1a", 0, 0, 0], ["Mn", "2g", 0, 0, 0.2044], ["Mn", "2g", 0, 0, 0.401], ["Pt", "1c", 0.5, 0.5, 0], ["Pt", "2e", 0, 0.5, 0.5], ["Pt", "2h", 0.5, 0.5, 0.2025], ["Pt", "2h", 0.5, 0.5, 0.4011], ["Pt", "4i", 0, 0.5, 0.1027], ["Pt", "4i", 0, 0.5, 0.3022]], "relaxed_in": "r²SCAN", "starting_structure": "a guess, made by putting other elements into another crystal's structure, and relaxing or resizing it with learned potentials"}, "ground_state": {"method": "r²SCAN", "program": "our DFT code", "energy_above_hull_meV_per_atom": 3, "magnetic_order": "ferromagnetic"}, "run_times": {"this_property": ["Our DFT code, r²SCAN single point with Bader charges (20 atoms, 784 k-points, spin-polarised): 5.7 min on 16 vCPUs (Intel Xeon)."]}}